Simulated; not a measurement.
{"reaction": "SiH2Cl2 + Al(N(CH3)2)3 → SiH2ClN(CH3)2 + Al(N(CH3)2)2Cl", "what": "Exchange of ligands in the gas: Cl on Si changes places with N(CH3)2 on the Al of Al(N(CH3)2)3.", "about": "One reaction of two uncharged molecules in the gas. The first is a precursor for atomic layer or chemical vapour deposition, a fragment of one or the product of its earlier exchanges, and the other a co-reactant, etchant, by-product or radical that it may meet. Such reactions run where doses overlap, and are only analogues of those on a surface. The reaction was listed by rule, so the same pair may react faster in another way, and its molecules may never have been made. Each is taken as a monomer, though some, such as BH3 and many of Al's, dimerise. Formulas show which atoms are joined, and no multiple bonds.", "method": {"program": "PySCF 2.15.1, in Gaussian basis sets with density fitting. Elements beyond Kr have scalar-relativistic core potentials, and lighter ones no relativity.", "search": "The learned potential OrbMol-v2 searched each molecule's shapes, conformers and spins. It sought the path from random guesses with the bonds half made, and by drawing the free molecules together, and followed each saddle down on both sides. Isomers of one complex are taken to interconvert freely.", "structures": "The lowest few forms of each molecule and the lowest path's saddles were relaxed in ωB97X-D3(BJ), in def2-TZVP with def2-SVP on C and H. So were that path's intermediates, and the reactants' complex and the deepest one where the potential binds them by over 34 kJ/mol, in one whole spin. That functional also gave the harmonic vibrations (by finite differences), the dipoles, the Mayer bond orders and the Hirshfeld charges, whose free atoms are spherical, spin-restricted Hartree–Fock ones.", "energies": "Single points on those structures in def2-TZVPD, with no counterpoise correction. ωB97M-V is the main method, and each molecule has the spin that is lowest in it. Open shells are unrestricted, and so is a singlet saddle, pair's complex or molecule with a partly filled d shell, where ωB97X-D3(BJ) finds that lower. Those states were tested for stability only in that functional, from which the others start. The d⁰ molecules of Cr, Ru and Os were tested too, unless a doubt says otherwise, but are taken as open shells only where all four functionals prefer that by 8 kJ/mol or more, since exact exchange favours it. Other singlet molecules are restricted and untested. r²SCAN has no exact exchange, and usually puts barriers too low. Spin–orbit coupling is left out, but for the levels of free O, OH and halogen atoms, which are from separate first-order PBE0 runs in our DFT code.", "thermal_terms": "Ideal gases at 1 bar, of rigid rotors with unscaled harmonic vibrations, each in one conformer. The entropy of modes under about 100 cm⁻¹ is damped by Grimme's formula. All the methods share these terms.", "rates": "Transition-state theory from the free reactants over each saddle, with Eckart's tunnelling. That is in series with their meeting, as hard spheres 5 Å across, and with the products' parting, by detailed balance with such a meeting (or for a single product, with its falling apart at kT/h). They're forward rates, in the limit of high pressure, with any complex in a steady state. An error of 10 kJ/mol changes one eightfold at 300 °C. The shared entropies' error can be tenfold too, and isn't in the spread."}, "known_errors": ["Against measurements on small molecules, ωB97M-V missed three of our five marks. Its reaction enthalpies are off by 7 kJ/mol on average (8%) in 27 cases with no transition metal, which passed, and by 20 (24%) in 14 with one, which missed. Its 16 rates of abstraction are off threefold on average, which passed. Its 12 other rates are off twentyfold, and their changes between like cases by 106%, which missed. The worst are its only two of transition metals: Ti(NMe2)4 with NH3 is ten million times too slow, for no known reason, and Fe(CO)4 with H2, which changes spin, 20,000 times too fast. Its 20 activation energies are off by 7 kJ/mol (42%), which missed. In that order CCSD(T), which lacks that Ti case, is off by 6%, 16%, elevenfold, eightfold and 21%. Four more cases have no calculated rate. Nearly all the rates are of silanes and germanes, and none is of Mo, W, Ru, Rh or Ir, nor of an exchange between centres, a silylation, an addition to an oxo or a transfer of O.", "In 47 random cases with a rate, most of them small, a separate search from other random starts gave one over ten times higher in 1 (2%), by 300,000 times, and over ten times lower in 2.", "DFT refines only the potential's lowest saddle for a stage, unless that fails. "], "molecules": {"SiH2Cl2": {"spin": "singlet", "reacting_bonds": ["Si–Cl 2.04 Å, order 1.18"], "charges_e": ["Si +0.35"], "dipole_D": 1.23, "symmetry_number": 2}, "Al(N(CH3)2)3": {"spin": "singlet", "reacting_bonds": ["Al–N 1.78 Å, order 1.11"], "charges_e": ["Al +0.58"], "dipole_D": 0.0, "symmetry_number": 6}, "SiH2ClN(CH3)2": {"spin": "singlet", "reacting_bonds": ["Si–N 1.70 Å, order 1.21"], "charges_e": ["Si +0.36"], "dipole_D": 2.21, "symmetry_number": 1}, "Al(N(CH3)2)2Cl": {"spin": "singlet", "reacting_bonds": ["Al–Cl 2.10 Å, order 1.13"], "charges_e": ["Al +0.57"], "dipole_D": 2.26, "symmetry_number": 2}}, "reaction_enthalpy_at_298_K_kJ_mol": {"ωB97M-V": -61.0, "PW6B95-D3(BJ)": -59.6, "PBE0-D3(BJ)": -61.5, "r²SCAN-D4": -59.8, "range": "1.9 kJ/mol, 3% of their mean size", "signs": "agree"}, "of_which_zero_point_kJ_mol": 2.5, "reaction_entropy_at_298_K_J_mol_K": 21.4, "ωB97M-V_reaction_free_energy_at_1_bar_kJ_mol": {"100 °C": -68.8, "200 °C": -70.6, "300 °C": -72.4, "400 °C": -74.1}, "paths": [{"whole_spin": "singlet", "tries": 88, "path": "The lowest found. A lower one may exist.", "stages": [{"no_barrier": "On the potential the free reactants can fall together into the products' complex with no barrier. ωB97X-D3(BJ) single points at 23 places on that approach, from +3 to -164 kJ/mol over those molecules in their lowest spins, show none over 4 kJ/mol, though one between two of them wouldn't show, and that functional and basis tend to bind more than ωB97M-V does."}], "lowest_complexes_found": [{"what": "the products' complex", "enthalpy_over_the_free_reactants_at_298_K_kJ_mol": {"ωB97M-V": -187.7, "PW6B95-D3(BJ)": -185.1, "PBE0-D3(BJ)": -188.3, "r²SCAN-D4": -179.6, "range": "8.7 kJ/mol, 5% of their mean size", "signs": "agree"}, "entropy_at_298_K_J_mol_K": -200.8, "parting": ["Si–Cl 4.48 Å, order 0.00", "Al–N 1.97 Å, order 0.63"], "forming": ["Si–N 1.85 Å, order 0.79", "Al–Cl 2.13 Å, order 1.16"], "other_bonds_between_the_two": ["Si–N 2.05 Å, order 0.53"], "charge_on_the_first_reactants_atoms_e": -0.31}]}], "rates": {"no_saddle": "The methods enter only by the reaction's free energy, so their agreement says nothing of the rate's error.", "°C": [100, 200, 300, 400], "log10_rate_constant_cm3_per_molecule_and_s": {"hard spheres": [-9.6, -9.5, -9.5, -9.4]}, "ωB97M-V_log10_chance_per_collision": [0.0, 0.0, 0.0, 0.0], "ωB97M-V_limited_at_300_°C_by": "the reactants' meeting, so this is only a ceiling, and the need to line up can make the real rate far lower"}, "run_times": ["search over shapes, conformers and spins, with the learned potential OrbMol-v2, 3 runs (5 to 20 atoms): 13 to 57 s each on 4 vCPUs (AMD EPYC, Intel Xeon).", "ωB97X-D3(BJ) relaxations and vibrations, and single points in four functionals, in PySCF (5 atoms): 66 s on 4 vCPUs (AMD EPYC).", "search over shapes, conformers and spins, with the learned potential OrbMol-v2 (28 atoms): 123 s on 16 vCPUs (AMD EPYC).", "ωB97X-D3(BJ) relaxations and vibrations, and single points in four functionals, in PySCF (28 atoms): 1,302 s on 16 vCPUs (AMD EPYC).", "ωB97X-D3(BJ) relaxations and vibrations, and single points in four functionals, in PySCF, 2 runs (13 to 20 atoms): 227 to 1,005 s each on 8 vCPUs (AMD EPYC, Intel Xeon).", "search for a reaction's path, with the learned potential OrbMol-v2 (33 atoms): 1,480 s on 16 vCPUs (AMD EPYC).", "ωB97X-D3(BJ) single points along a path, in PySCF (33 atoms): 1,071 s on 16 vCPUs (AMD EPYC).", "ωB97X-D3(BJ) relaxation of a complex, its vibrations, and single points in four functionals, in PySCF (33 atoms): 4,752 s on 16 vCPUs (Intel Xeon)."]}